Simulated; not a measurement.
{"reaction": "RhCp(CO) + HCl → RhHCpCl(CO)", "what": "Oxidative addition in the gas: the metal inserts into the Cl–H bond of HCl.", "abbreviations": {"Cp": "cyclopentadienyl, C5H5"}, "about": "One reaction of two uncharged molecules in the gas. The first is a precursor for atomic layer or chemical vapour deposition, a fragment of one or the product of its earlier exchanges, and the other a co-reactant, etchant, by-product or radical that it may meet. Such reactions run where doses overlap, and are only analogues of those on a surface. The reaction was listed by rule, so the same pair may react faster in another way, and its molecules may never have been made. Each is taken as a monomer, though some, such as BH3 and many of Al's, dimerise. Formulas show which atoms are joined, and no multiple bonds.", "method": {"program": "PySCF 2.15.1, in Gaussian basis sets with density fitting. Elements beyond Kr have scalar-relativistic core potentials, and lighter ones no relativity.", "search": "The learned potential OrbMol-v2 searched each molecule's shapes, conformers and spins. It sought the path from random guesses with the bonds half made, and by drawing the free molecules together, and followed each saddle down on both sides. Isomers of one complex are taken to interconvert freely.", "structures": "The lowest few forms of each molecule and the lowest path's saddles were relaxed in ωB97X-D3(BJ), in def2-TZVP with def2-SVP on C and H. So were that path's intermediates, and the reactants' complex and the deepest one where the potential binds them by over 34 kJ/mol, in one whole spin. That functional also gave the harmonic vibrations (by finite differences), the dipoles, the Mayer bond orders and the Hirshfeld charges, whose free atoms are spherical, spin-restricted Hartree–Fock ones.", "energies": "Single points on those structures in def2-TZVPD, with no counterpoise correction. ωB97M-V is the main method, and each molecule has the spin that is lowest in it. Open shells are unrestricted, and so is a singlet saddle, pair's complex or molecule with a partly filled d shell, where ωB97X-D3(BJ) finds that lower. Those states were tested for stability only in that functional, from which the others start. The d⁰ molecules of Cr, Ru and Os were tested too, unless a doubt says otherwise, but are taken as open shells only where all four functionals prefer that by 8 kJ/mol or more, since exact exchange favours it. Other singlet molecules are restricted and untested. r²SCAN has no exact exchange, and usually puts barriers too low. Spin–orbit coupling is left out, but for the levels of free O, OH and halogen atoms, which are from separate first-order PBE0 runs in our DFT code.", "CCSD(T)": "On restricted Hartree–Fock orbitals with a frozen core, in def2-TZVPP, plus MP2's change on going to def2-QZVPP. It isn't extrapolated to a complete basis. Transition metals' outer s and p shells, and the d shells of Ga to Br and In to I, are correlated in these valence bases with no counterpoise correction, which overbinds their saddles and complexes (by up to 26 kJ/mol, or 39%, in a few tests in MP2).", "thermal_terms": "Ideal gases at 1 bar, of rigid rotors with unscaled harmonic vibrations, each in one conformer. The entropy of modes under about 100 cm⁻¹ is damped by Grimme's formula. All the methods share these terms.", "rates": "Transition-state theory from the free reactants over each saddle, with Eckart's tunnelling. That is in series with their meeting, as hard spheres 5 Å across, and with the products' parting, by detailed balance with such a meeting (or for a single product, with its falling apart at kT/h). They're forward rates, in the limit of high pressure, with any complex in a steady state. An error of 10 kJ/mol changes one eightfold at 300 °C. The shared entropies' error can be tenfold too, and isn't in the spread."}, "known_errors": ["Against measurements on small molecules, ωB97M-V missed three of our five marks. Its reaction enthalpies are off by 7 kJ/mol on average (8%) in 27 cases with no transition metal, which passed, and by 20 (24%) in 14 with one, which missed. Its 16 rates of abstraction are off threefold on average, which passed. Its 12 other rates are off twentyfold, and their changes between like cases by 106%, which missed. The worst are its only two of transition metals: Ti(NMe2)4 with NH3 is ten million times too slow, for no known reason, and Fe(CO)4 with H2, which changes spin, 20,000 times too fast. Its 20 activation energies are off by 7 kJ/mol (42%), which missed. In that order CCSD(T), which lacks that Ti case, is off by 6%, 16%, elevenfold, eightfold and 21%. Four more cases have no calculated rate. Nearly all the rates are of silanes and germanes, and none is of Mo, W, Ru, Rh or Ir, nor of an exchange between centres, a silylation, an addition to an oxo or a transfer of O.", "In 47 random cases with a rate, most of them small, a separate search from other random starts gave one over ten times higher in 1 (2%), by 300,000 times, and over ten times lower in 2.", "DFT refines only the potential's lowest saddle for a stage, unless that fails. "], "molecules": {"RhCp(CO)": {"spin": "singlet", "other_spins_over_it_kJ_mol": {"triplet": {"ωB97M-V": 2.1, "PW6B95-D3(BJ)": 2.7, "PBE0-D3(BJ)": -0.2, "r²SCAN-D4": -1.4}}, "charges_e": ["Rh +0.22"], "dipole_D": 2.07, "symmetry_number": 1}, "HCl": {"spin": "singlet", "reacting_bonds": ["Cl–H 1.28 Å, order 0.99"], "charges_e": ["Cl -0.13"], "dipole_D": 1.26, "symmetry_number": 1}, "RhHCpCl(CO)": {"spin": "singlet", "reacting_bonds": ["Rh–Cl 2.32 Å, order 0.86", "Rh–H 1.53 Å, order 0.86"], "charges_e": ["Rh +0.33"], "dipole_D": 5.66, "symmetry_number": 1}}, "the_parted_bond_in_the_product": "Cl–H 2.65 Å, order 0.00", "reaction_enthalpy_at_298_K_kJ_mol": {"ωB97M-V": -154.8, "PW6B95-D3(BJ)": -148.5, "PBE0-D3(BJ)": -156.8, "r²SCAN-D4": -174.6, "CCSD(T)": -159.5, "range": "26.1 kJ/mol, 16% of their mean size", "signs": "agree"}, "of_which_zero_point_kJ_mol": 13.1, "reaction_entropy_at_298_K_J_mol_K": -149.5, "ωB97M-V_reaction_free_energy_at_1_bar_kJ_mol": {"100 °C": -98.7, "200 °C": -83.4, "300 °C": -68.0, "400 °C": -52.7}, "paths": [{"whole_spin": "singlet", "tries": 80, "path": "The lowest found. A lower one may exist.", "stages": [{"no_barrier": "On the potential the free reactants can fall together into the product with no barrier. ωB97X-D3(BJ) single points at 22 places on that approach, from +5 to -173 kJ/mol over those molecules in their lowest spins, show none over 4 kJ/mol, though one between two of them wouldn't show, and that functional and basis tend to bind more than ωB97M-V does."}], "lowest_complexes_found": [{"what": "the reactants' complex", "enthalpy_over_the_free_reactants_at_298_K_kJ_mol": {"ωB97M-V": -64.1, "PW6B95-D3(BJ)": -60.9, "PBE0-D3(BJ)": -66.1, "r²SCAN-D4": -70.5, "range": "9.6 kJ/mol, 15% of their mean size", "signs": "agree"}, "entropy_at_298_K_J_mol_K": -130.8, "parting": ["Cl–H 1.29 Å, order 0.94"], "forming": ["Rh–Cl 2.41 Å, order 0.42", "Rh–H 2.99 Å, order 0.00"], "charge_on_the_first_reactants_atoms_e": -0.17}]}], "rates": {"no_saddle": "The methods enter only by the reaction's free energy, so their agreement says nothing of the rate's error.", "°C": [100, 200, 300, 400], "log10_rate_constant_cm3_per_molecule_and_s": {"hard spheres": [-9.4, -9.3, -9.3, -9.3]}, "ωB97M-V_log10_chance_per_collision": [0.0, 0.0, 0.0, 0.0], "ωB97M-V_limited_at_300_°C_by": "the reactants' meeting, so this is only a ceiling, and the need to line up can make the real rate far lower"}, "doubts": ["A single product has to lose its energy in collisions, so at a reactor's low pressure the rate can be far lower, or the product may fall apart in another way."], "run_times": ["search over shapes, conformers and spins, with the learned potential OrbMol-v2, 3 runs (2 to 15 atoms): 10 to 60 s each on 4 vCPUs (AMD EPYC, Intel Xeon).", "ωB97X-D3(BJ) relaxations and vibrations, and single points in four functionals, in PySCF, 2 runs (13 to 15 atoms): 1,204 to 1,894 s each on 8 vCPUs (AMD EPYC).", "ωB97X-D3(BJ) relaxations and vibrations, and single points in four functionals, in PySCF (2 atoms): 8 s on 4 vCPUs (AMD EPYC).", "search for a reaction's path, with the learned potential OrbMol-v2 (15 atoms): 184 s on 16 vCPUs (Intel Xeon).", "ωB97X-D3(BJ) single points along a path, in PySCF (15 atoms): 752 s on 8 vCPUs (AMD EPYC).", "ωB97X-D3(BJ) relaxation of a complex, its vibrations, and single points in four functionals, in PySCF (15 atoms): 1,032 s on 8 vCPUs (AMD EPYC).", "CCSD(T) in a triple-zeta basis, and MP2 in that and a quadruple-zeta one, in PySCF (13 atoms): 2,704 s on 16 vCPUs (Intel Xeon).", "CCSD(T) in a triple-zeta basis, and MP2 in that and a quadruple-zeta one, in PySCF (2 atoms): 4 s on 4 vCPUs (AMD EPYC).", "CCSD(T) in a triple-zeta basis, and MP2 in that and a quadruple-zeta one, in PySCF (15 atoms): 4,056 s on 32 vCPUs (Intel Xeon)."]}